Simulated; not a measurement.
{"property": "binding of a point defect to a dislocation", "host": "Rh", "host_structure": "fcc", "dislocation": "1/2⟨110⟩ edge dislocation", "burgers_vector": "1/2⟨110⟩, 2.67 Å long", "line": "⟨112⟩", "glide_plane": "{111}", "defect": "W in place of Rh", "series": ["Substitutes for Rh, and its vacancy, at the 1/2⟨110⟩ edge dislocation in Rh, by defect", "W in place of Rh at the dislocations of Rh, by dislocation", "Substitutional W at the 1/2⟨110⟩ edge dislocation in fcc elements, by host"], "definition": "The defect's energy in the perfect crystal less that at its best place found at the core, each over the same cell without it, so that a positive value means attraction. The defect is defined by the atoms added and removed, and may take any shape.", "cell": "A periodic cell of 744 atoms, 9.3 Å long along the line, has two straight dislocations of opposite sign. Each lies 24 Å from the nearest other, and the cell was strained to cancel its mean normal stresses across the line, which leaves shear stresses of up to 1.4 GPa. Like dislocations repeat every 42 Å on a glide plane, which makes a split or spread core narrower than a lone one. One dislocation takes the defect.", "method": "Plane-wave PAW DFT in our DFT code, at 0 K, with no vibrations or spin–orbit coupling. Every run has a cutoff of 330 eV (the middle of its fade, and below the program's default for many elements), with our DFT code's larger frozen core for Rh, and Gaussian smearing of 0.25 eV. PBEsol relaxed the structures, at its own lattice. The values in r²SCAN and RPBE are single points on those, scaled to each one's own volume. Each supercell's energy follows our DFT code's search for lower electronic states, magnetic ones included. The reference is a perfect supercell of 288 atoms with the same length along the line. Forces are under 0.02 eV/Å, with the atoms over 11 Å across the line from the defect held, on a 1×1×2 k-mesh that is shifted by a quarter step. Half-shifted meshes of 2×3×7 and 3×3×7 in the two cells, run from the same moments with no new search, change PBEsol's binding by -0.03 eV, which is added to each method's value. They also decide between places within 0.08 eV.", "search": "At the core the learned potential PET-MAD made 47 relaxations, from unlike sites and from random leaps. DFT relaxed 6 structures: the lowest of those and some sites picked for their strain or bonding. The perfect crystal was searched likewise, with 1 in DFT.", "known_errors": "This kind of calculation narrowly missed its check against measurements. r²SCAN gave 9 of 13 bindings within a factor of 1.5 (median error 18%), while H in Al, N in Fe, O in Ta and Ag in Al were 36 to 70% too weak. Differences between like cases had 13 of 16 signs right, but a median error of 53%, where 50% was allowed. That covers only the hosts Al, Fe, Ni, Cu, Ag, Ta and W. In a test with embedded-atom potentials, this cell bound a vacancy 16% more strongly in Al and 26% more strongly in Cu than a cell over twice as wide. In 5 DFT repeats, a line at least half as long again changed the binding by 0.015 eV (3%) on average. In 11 random cases, a search twice as wide and from another seed changed none by over 0.03 eV (3%). On nine bindings in Al, Cu, Mo and W, eight of them in smaller cells, r²SCAN in VASP differed by 0.012 eV (2%) on average, and by at most 0.035 eV (9%). On 27 in Al, Nb and Ta it differed by 0.029 eV (4%) on average, and most for Fe, whose moments differed too: by 0.12 eV (14%) in Ta, and by 0.23 eV in Nb, where our DFT code found no binding. In 58 tests of r²SCAN, PBEsol and RPBE on small cells, these settings gave forces within 0.5% of those at 600 eV with the default cores.", "binding_energy_eV": {"PBEsol": 0.31, "r²SCAN": 0.3, "RPBE": 0.23}, "agreement": "All find attraction. They span 0.08 eV, or 29% of their mean size.", "by_place": {"about": "PBEsol's binding at each unlike place that it relaxed, on the relaxations' mesh, plus the finer meshes' change of the best place's binding. So the other rows can be 0.1 eV off.", "columns": ["x from the core's middle (Å)", "y", "the clean site's volume (% over the crystal's)", "nearest atoms", "binding (eV)"], "rows": [[-2.7, 3.4, 4.8, "12 Rh at 2.61–2.83 Å", 0.31], [0.2, 1.3, 4.7, "12 Rh at 2.56–2.83 Å", 0.27], [-4.1, 1.3, 7.6, "12 Rh at 2.57–2.97 Å", 0.1], [18.4, -0.3, 0.0, "12 Rh at 2.66–2.67 Å", 0.01, "between the dislocations"], [-3.7, -3.1, -3.2, "12 Rh at 2.57–2.69 Å", -0.05], [-4.9, -0.9, -2.3, "11 Rh at 2.53–2.69 Å", -0.2]]}, "structures_in_PBEsol": {"about": "Of the main states. Atoms are given in Å from the guest, with z along the line, and at the core y normal to {111}. The crystal's nearest neighbours are 2.67 Å apart. A Löwdin charge depends on its basis, and suits only a comparison of the two places.", "clean_core": {"atoms_unlike_the_crystal's_by_common_neighbour_analysis_in_4.63_ang_of_line": {"hcp": 10, "other": 8}}, "at_the_core": {"ang_from_the_core's_middle": 4.3, "side": "away from the extra half-plane (stretched)", "clean_site's_Voronoi_volume_percent_over_the_crystal's": 4.8, "nearest_atoms": "12 Rh at 2.61–2.83 Å", "ang_off_its_site": 0.03, "host_atoms_that_moved_over_0.3_bonds": 0, "Lowdin_charge_e": 0.3, "moment_added_to_the_cell_muB": 0.0, "atoms": ["W 0.00 0.00 0.00", "Rh 1.44 -2.10 -0.59", "Rh -1.47 -2.06 -0.68", "Rh -1.41 0.06 2.26", "Rh -1.33 2.21 0.68", "Rh 1.40 0.02 -2.28", "Rh 1.44 2.17 0.70", "Rh 0.02 -2.09 1.71", "Rh 1.40 0.03 2.31", "Rh -1.40 0.06 -2.32", "Rh 0.06 2.19 -1.61", "Rh -2.81 0.12 -0.05", "Rh 2.83 0.03 0.03", "Rh 0.00 -2.10 -2.94", "Rh 0.05 2.19 3.03", "Rh -2.94 -2.02 1.56", "Rh -2.74 2.28 -1.64", "Rh 2.87 2.16 -1.61", "Rh 2.86 -2.10 1.74"]}, "in_the_perfect_crystal": {"nearest_atoms": "12 Rh at 2.66 Å", "ang_off_its_site": 0.0, "host_atoms_that_moved_over_0.3_bonds": 0, "Lowdin_charge_e": 0.28, "moment_added_to_the_cell_muB": 0.0, "atoms": ["W 0.00 0.00 0.00", "Rh 1.33 0.00 2.30", "Rh -1.33 0.00 2.30", "Rh -1.33 0.00 -2.30", "Rh 1.33 0.00 -2.30", "Rh 2.66 0.00 0.00", "Rh 1.33 -2.17 -0.77", "Rh -1.33 -2.17 -0.77", "Rh 0.00 -2.17 1.54", "Rh -2.66 0.00 0.00", "Rh 0.00 2.17 -1.54", "Rh -1.33 2.17 0.77", "Rh 1.33 2.17 0.77", "Rh -2.68 2.19 -1.55", "Rh 2.68 -2.19 1.55", "Rh 2.68 2.19 -1.55", "Rh -2.68 -2.19 1.55", "Rh 0.00 -2.18 -3.09", "Rh 0.00 2.19 3.09"]}}, "run_times": ["PBEsol relaxation of the host alone in the dipole's cell, with a search for lower electronic states, in our DFT code (744 atoms): 226 s on one H200.", "a search of a defect's sites and shapes, with the learned potential PET-MAD, 2 runs (288 to 744 atoms): 151 to 169 s each on 16 vCPUs (AMD EPYC).", "PBEsol relaxation of the defect in the dipole's cell, with a search for lower electronic states, in our DFT code, 4 runs (744 atoms): 203 to 210 s each on one H200.", "PBEsol relaxation of the defect in the dipole's cell, with a search for lower electronic states, in our DFT code, 2 runs (744 atoms): 231 to 234 s each on one H100.", "PBEsol single point of the host alone in the dipole's cell, on a finer mesh, in our DFT code (744 atoms): 194 s on one H200.", "PBEsol single point of the defect in the dipole's cell, on a finer mesh, in our DFT code, 2 runs (744 atoms): 191 to 195 s each on one H200.", "r²SCAN single point of the defect in the dipole's cell, with a search for lower electronic states, in our DFT code (744 atoms): 347 s on one H200.", "r²SCAN single point of the host alone in the dipole's cell, with a search for lower electronic states, in our DFT code (744 atoms): 344 s on one H200.", "RPBE single point of the defect in the dipole's cell, with a search for lower electronic states, in our DFT code (744 atoms): 214 s on one H200.", "RPBE single point of the host alone in the dipole's cell, with a search for lower electronic states, in our DFT code (744 atoms): 210 s on one H200.", "PBEsol relaxation of the host alone in the perfect supercell, with a search for lower electronic states, in our DFT code (288 atoms): 783 s on 16 vCPUs (AMD EPYC).", "PBEsol relaxation of the defect in the perfect supercell, with a search for lower electronic states, in our DFT code (288 atoms): 1,010 s on 16 vCPUs (AMD EPYC).", "PBEsol single point of the host alone in the perfect supercell, on a finer mesh, in our DFT code (288 atoms): 35 s on one H200.", "PBEsol single point of the defect in the perfect supercell, on a finer mesh, in our DFT code (288 atoms): 36 s on one H100.", "r²SCAN single point of the defect in the perfect supercell, with a search for lower electronic states, in our DFT code (288 atoms): 2,039 s on 16 vCPUs (AMD EPYC).", "r²SCAN single point of the host alone in the perfect supercell, with a search for lower electronic states, in our DFT code (288 atoms): 1,391 s on 16 vCPUs (AMD EPYC).", "RPBE single point of the defect in the perfect supercell, with a search for lower electronic states, in our DFT code (288 atoms): 1,457 s on 16 vCPUs (AMD EPYC).", "RPBE single point of the host alone in the perfect supercell, with a search for lower electronic states, in our DFT code (288 atoms): 789 s on 16 vCPUs (AMD EPYC)."]}